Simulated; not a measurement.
{"series": "Selective deposition: MoCl₅ [molybdenum pentachloride] on a layer of each inhibitor on bare Ir(111)", "what_changes": "the inhibitor", "about": "These values are gathered from the members' own records, and the series may have further members that aren't given here. A pair of members is compared in the methods that have both. The methods disagree on it if two put it in opposite orders, each by more than any stated margin, and it's otherwise too close to tell if one is within that margin. Signs are counted likewise. A percentage is null where the mean size is within the margin. Agreement between methods doesn't show that they're right.", "quantities": [{"quantity": "the whole precursor's adsorption energy on the full layer, in eV", "methods_and_checks": ["Plane-wave PAW DFT on slabs in the DFT code. Learned potentials proposed the structures, r²SCAN+rVV10 converged them, and any other method is a single point on those. Energies have no zero-point terms. Each member has the fastest of its searched reactions, by transition-state theory at 250 °C and 10 Pa, so the sort can change along the series. A product can fall back until its by-product leaves, or until a further step uses it up, which is assumed to take a second. An H atom that splits off an arriving molecule on a metal is assumed not to return. The layer is one packing in a small periodic cell, on an ideal slab, and a missing molecule repeats in every cell. A real layer has a range of gaps, and boundaries and dirt, and can spread aside to make room. A co-reactant can also change it, as by hydrolysing a silane's remaining ligands. So these numbers don't say whether a real film grows. No barrier in a layer has been checked against a measurement. Forty cases on layers were searched again, from another seed and with twice the effort. In r²SCAN+rVV10, 76 bound states moved by 0.06 eV on average (5% of the binding), and three were lower by 0.2 to 0.9 eV. 126 reactions' tops moved by 0.15 eV (13% of their mean distance from the gas's level): 12 were lower by 0.2 to 1.3 eV, and 14 higher by 0.2 to 1.0. So the fastest rate at 250 °C moved over a hundredfold on 17 of 75 faces. Both searches share their potentials and their rules for sites, and can miss the same path. These are calculated steps on ideal slabs, and no forecast of whether or where a film grows, even where the methods agree. A rule that we built on such steps called 22 of 50 published cases of selective deposition rightly (44%), where always saying “no selectivity” gets 25."], "members": [{"member": "SiMe₃(NMe₂) [(dimethylamino)trimethylsilane]", "note": "It binds more strongly beyond a barrier to its entry. It's held by a transfer of charge, with no bond, and so this depends on its coverage.", "r²SCAN+rVV10": -1.84, "rev-vdW-DF2": -1.34, "optB88-vdW": -1.61}, {"member": "aniline", "r²SCAN+rVV10": -4.45, "rev-vdW-DF2": -3.72, "optB88-vdW": -3.83}], "agreement": {"margin": 0.1, "all methods": {"on_each_member's_sign": {"agree": 2, "disagree": 0}, "on_each_pair's_order": {"agree": 1, "disagree": 0}}, "rev-vdW-DF2 against r²SCAN+rVV10": {"on_each_member's_sign": {"agree": 2, "disagree": 0}, "on_each_pair's_order": {"agree": 1, "disagree": 0}, "mean_difference": 0.615, "mean_absolute_difference_as_percent_of_the_mean_size": 19.6, "mean_absolute_difference_in_changes_between_members_as_percent_of_their_mean_size": 8.8}, "optB88-vdW against r²SCAN+rVV10": {"on_each_member's_sign": {"agree": 2, "disagree": 0}, "on_each_pair's_order": {"agree": 1, "disagree": 0}, "mean_difference": 0.425, "mean_absolute_difference_as_percent_of_the_mean_size": 13.5, "mean_absolute_difference_in_changes_between_members_as_percent_of_their_mean_size": 14.9}}}, {"quantity": "the whole precursor's adsorption energy on the layer with one molecule missing, in eV", "methods_and_checks": ["Plane-wave PAW DFT on slabs in the DFT code. Learned potentials proposed the structures, r²SCAN+rVV10 converged them, and any other method is a single point on those. Energies have no zero-point terms. Each member has the fastest of its searched reactions, by transition-state theory at 250 °C and 10 Pa, so the sort can change along the series. A product can fall back until its by-product leaves, or until a further step uses it up, which is assumed to take a second. An H atom that splits off an arriving molecule on a metal is assumed not to return. The layer is one packing in a small periodic cell, on an ideal slab, and a missing molecule repeats in every cell. A real layer has a range of gaps, and boundaries and dirt, and can spread aside to make room. A co-reactant can also change it, as by hydrolysing a silane's remaining ligands. So these numbers don't say whether a real film grows. No barrier in a layer has been checked against a measurement. Forty cases on layers were searched again, from another seed and with twice the effort. In r²SCAN+rVV10, 76 bound states moved by 0.06 eV on average (5% of the binding), and three were lower by 0.2 to 0.9 eV. 126 reactions' tops moved by 0.15 eV (13% of their mean distance from the gas's level): 12 were lower by 0.2 to 1.3 eV, and 14 higher by 0.2 to 1.0. So the fastest rate at 250 °C moved over a hundredfold on 17 of 75 faces. Both searches share their potentials and their rules for sites, and can miss the same path. These are calculated steps on ideal slabs, and no forecast of whether or where a film grows, even where the methods agree. A rule that we built on such steps called 22 of 50 published cases of selective deposition rightly (44%), where always saying “no selectivity” gets 25."], "members": [{"member": "SiMe₃(NMe₂) [(dimethylamino)trimethylsilane]", "r²SCAN+rVV10": -4.37, "rev-vdW-DF2": -3.69, "optB88-vdW": -3.67}, {"member": "aniline", "r²SCAN+rVV10": -4.37, "rev-vdW-DF2": -3.68, "optB88-vdW": -3.61}], "agreement": {"margin": 0.1, "all methods": {"on_each_member's_sign": {"agree": 2, "disagree": 0}, "on_each_pair's_order": {"agree": 0, "disagree": 0, "too_close_to_tell": 1}}, "rev-vdW-DF2 against r²SCAN+rVV10": {"on_each_member's_sign": {"agree": 2, "disagree": 0}, "on_each_pair's_order": {"agree": 0, "disagree": 0, "too_close_to_tell": 1}, "mean_difference": 0.685, "mean_absolute_difference_as_percent_of_the_mean_size": 15.7, "mean_absolute_difference_in_changes_between_members_as_percent_of_their_mean_size": null}, "optB88-vdW against r²SCAN+rVV10": {"on_each_member's_sign": {"agree": 2, "disagree": 0}, "on_each_pair's_order": {"agree": 0, "disagree": 0, "too_close_to_tell": 1}, "mean_difference": 0.73, "mean_absolute_difference_as_percent_of_the_mean_size": 16.7, "mean_absolute_difference_in_changes_between_members_as_percent_of_their_mean_size": null}}}, {"quantity": "the energy of the fastest reaction's top on the layer with one molecule missing, from the reactants, in eV", "methods_and_checks": ["Plane-wave PAW DFT on slabs in the DFT code. Learned potentials proposed the structures, r²SCAN+rVV10 converged them, and any other method is a single point on those. Energies have no zero-point terms. Each member has the fastest of its searched reactions, by transition-state theory at 250 °C and 10 Pa, so the sort can change along the series. A product can fall back until its by-product leaves, or until a further step uses it up, which is assumed to take a second. An H atom that splits off an arriving molecule on a metal is assumed not to return. The layer is one packing in a small periodic cell, on an ideal slab, and a missing molecule repeats in every cell. A real layer has a range of gaps, and boundaries and dirt, and can spread aside to make room. A co-reactant can also change it, as by hydrolysing a silane's remaining ligands. So these numbers don't say whether a real film grows. No barrier in a layer has been checked against a measurement. Forty cases on layers were searched again, from another seed and with twice the effort. In r²SCAN+rVV10, 76 bound states moved by 0.06 eV on average (5% of the binding), and three were lower by 0.2 to 0.9 eV. 126 reactions' tops moved by 0.15 eV (13% of their mean distance from the gas's level): 12 were lower by 0.2 to 1.3 eV, and 14 higher by 0.2 to 1.0. So the fastest rate at 250 °C moved over a hundredfold on 17 of 75 faces. Both searches share their potentials and their rules for sites, and can miss the same path. These are calculated steps on ideal slabs, and no forecast of whether or where a film grows, even where the methods agree. A rule that we built on such steps called 22 of 50 published cases of selective deposition rightly (44%), where always saying “no selectivity” gets 25."], "members": [{"member": "SiMe₃(NMe₂) [(dimethylamino)trimethylsilane]", "note": "MoCl₅ → MoCl₄* + Cl*.", "r²SCAN+rVV10": -4.14, "rev-vdW-DF2": -3.42, "optB88-vdW": -3.41}, {"member": "aniline", "note": "MoCl₅ → MoCl₄* + Cl*.", "r²SCAN+rVV10": -4.06, "rev-vdW-DF2": -3.35, "optB88-vdW": -3.28}], "agreement": {"margin": 0.1, "all methods": {"on_each_member's_sign": {"agree": 2, "disagree": 0}, "on_each_pair's_order": {"agree": 0, "disagree": 0, "too_close_to_tell": 1}}, "rev-vdW-DF2 against r²SCAN+rVV10": {"on_each_member's_sign": {"agree": 2, "disagree": 0}, "on_each_pair's_order": {"agree": 0, "disagree": 0, "too_close_to_tell": 1}, "mean_difference": 0.715, "mean_absolute_difference_as_percent_of_the_mean_size": 17.4, "mean_absolute_difference_in_changes_between_members_as_percent_of_their_mean_size": null}, "optB88-vdW against r²SCAN+rVV10": {"on_each_member's_sign": {"agree": 2, "disagree": 0}, "on_each_pair's_order": {"agree": 0, "disagree": 0, "too_close_to_tell": 1}, "mean_difference": 0.755, "mean_absolute_difference_as_percent_of_the_mean_size": 18.4, "mean_absolute_difference_in_changes_between_members_as_percent_of_their_mean_size": null}}}]}